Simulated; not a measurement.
{"material": "NbSi2", "structure_type": "C40", "space_group": "P6_222 (180)", "method": "Plane-wave PAW DFT, on a perfect, fully ordered crystal. r²SCAN, PBEsol and RPBE each relaxed it at 0 K within its space group, and searched its primitive cell for a lower electronic or magnetic state. Each keeps its own lattice. The main method is r²SCAN, whose lattice and moments any further method takes, with no such search. Spin–orbit coupling is left out unless it's named. The values are thermal means at 295 K over the interpolated bands' Fermi surface, of both spins. ρλ is the resistivity times the mean free path if every state has the same path, and at equal specularity and reflection a lower one usually means that walls and grain boundaries cost less. Its mean is that of the mean conductivity. The ballistic conductance is per area of the named plane. Sheets are counted in the double-zone scheme where the space group sticks bands together. These values have no lab check of their own.", "conventional_cell_by_method": {"r²SCAN": {"a_A": 4.7945, "c_A": 6.5815}, "PBEsol": {"a_A": 4.7688, "c_A": 6.5731}, "RPBE": {"a_A": 4.8346, "c_A": 6.6427}}, "primitive_cell_in_r²SCAN": {"vectors_A": [[4.7945, 0.0, 0.0], [-2.3972, 4.1521, 0.0], [0.0, 0.0, 6.5815]], "fractional_sites": [["Nb", 0.0, 0.5, 0.1667], ["Nb", 0.5, 0.5, 0.8333], ["Nb", 0.5, 0.0, 0.5], ["Si", 0.8415, 0.683, 0.5], ["Si", 0.1585, 0.8415, 0.8333], ["Si", 0.683, 0.8415, 0.1667], ["Si", 0.1585, 0.317, 0.5], ["Si", 0.8415, 0.1585, 0.8333], ["Si", 0.317, 0.1585, 0.1667]]}, "by_method": {"r²SCAN": {"rho_lambda_1e-16_ohm_m2": {"along a": 20.2, "along c": 20.1, "mean": 20.2}, "ballistic_conductance_1e15_S_m2": {"(0001)": 0.348, "(10-10)": 0.353, "(11-20)": 0.364, "(10-11)": 0.379, "mean over all planes": 0.372}, "area_of_both_spins_per_A2": 15.1, "mean_speed_1e5_m_s": 4.92, "states_per_eV_and_atom": 0.331}, "PBEsol": {"rho_lambda_1e-16_ohm_m2": {"along a": 19.8, "along c": 18.9, "mean": 19.5}, "ballistic_conductance_1e15_S_m2": {"(0001)": 0.369, "(10-10)": 0.364, "(11-20)": 0.375, "(10-11)": 0.392, "mean over all planes": 0.385}, "area_of_both_spins_per_A2": 15.7, "mean_speed_1e5_m_s": 4.5, "states_per_eV_and_atom": 0.375}, "RPBE": {"rho_lambda_1e-16_ohm_m2": {"along a": 20.3, "along c": 19.8, "mean": 20.2}, "ballistic_conductance_1e15_S_m2": {"(0001)": 0.354, "(10-10)": 0.352, "(11-20)": 0.363, "(10-11)": 0.379, "mean over all planes": 0.372}, "area_of_both_spins_per_A2": 15.2, "mean_speed_1e5_m_s": 4.43, "states_per_eV_and_atom": 0.378}, "r²SCAN with spin–orbit coupling": {"rho_lambda_1e-16_ohm_m2": {"along a": 20.2, "along c": 20.2, "mean": 20.2}, "ballistic_conductance_1e15_S_m2": {"(0001)": 0.347, "(10-10)": 0.353, "(11-20)": 0.364, "(10-11)": 0.378, "mean over all planes": 0.371}, "area_of_both_spins_per_A2": 15.1, "mean_speed_1e5_m_s": 4.91, "states_per_eV_and_atom": 0.332}, "LAK": {"rho_lambda_1e-16_ohm_m2": {"along a": 20.0, "along c": 20.5, "mean": 20.2}, "ballistic_conductance_1e15_S_m2": {"(0001)": 0.342, "(10-10)": 0.353, "(11-20)": 0.368, "(10-11)": 0.379, "mean over all planes": 0.371}, "area_of_both_spins_per_A2": 15.1, "mean_speed_1e5_m_s": 5.07, "states_per_eV_and_atom": 0.321}, "TASK": {"rho_lambda_1e-16_ohm_m2": {"along a": 20.2, "along c": 20.4, "mean": 20.2}, "ballistic_conductance_1e15_S_m2": {"(0001)": 0.344, "(10-10)": 0.352, "(11-20)": 0.366, "(10-11)": 0.378, "mean over all planes": 0.371}, "area_of_both_spins_per_A2": 15.1, "mean_speed_1e5_m_s": 5.28, "states_per_eV_and_atom": 0.307}, "HSE06": {"rho_lambda_1e-16_ohm_m2": {"along a": 20.2, "along c": 20.7, "mean": 20.4}, "ballistic_conductance_1e15_S_m2": {"(0001)": 0.339, "(10-10)": 0.349, "(11-20)": 0.364, "(10-11)": 0.376, "mean over all planes": 0.368}, "area_of_both_spins_per_A2": 15.0, "mean_speed_1e5_m_s": 5.71, "states_per_eV_and_atom": 0.276}}, "mean_rho_lambda": {"range_across_methods_as_percent_of_their_mean": 4.6, "over_copper's_in_the_same_functional": {"r²SCAN": 3.07, "PBEsol": 2.98, "RPBE": 2.91, "r²SCAN with spin–orbit coupling": 3.07, "LAK": 3.06, "TASK": 3.08, "HSE06": 3.1}}, "sheets_in_r²SCAN_at_0_K_with_at_least_1_percent_of_the_area": [{"copies": 1, "form": "open", "percent_of_the_area": 84.0, "mean_speed_1e5_m_s": 5.06}, {"copies": 2, "form": "closed, around holes", "percent_of_the_area": 16.0, "mean_speed_1e5_m_s": 4.13}], "percent_of_the_projected_states_within_0.1_eV_of_the_Fermi_level_in_r²SCAN": {"Nb p": 1, "Nb d": 72, "Si s": 2, "Si p": 21, "Si d": 3}, "run_times": ["r²SCAN relaxation of the crystal, with a search for lower electronic states, in the DFT code (9 atoms): 73 s on 16 vCPUs (AMD EPYC).", "PBEsol relaxation of the crystal, with a search for lower electronic states, in the DFT code (9 atoms): 27 s on 32 vCPUs (AMD EPYC).", "RPBE relaxation of the crystal, with a search for lower electronic states, in the DFT code (9 atoms): 27 s on 32 vCPUs (AMD EPYC).", "r²SCAN Fermi surface, in the DFT code (9 atoms): 14 s on 16 vCPUs (AMD EPYC).", "PBEsol Fermi surface, in the DFT code (9 atoms): 8 s on 16 vCPUs (AMD EPYC).", "RPBE Fermi surface, in the DFT code (9 atoms): 9 s on 16 vCPUs (AMD EPYC).", "r²SCAN with spin–orbit coupling Fermi surface, in the DFT code (9 atoms): 41 s on 16 vCPUs (AMD EPYC).", "LAK Fermi surface, in the DFT code (9 atoms): 11 s on 16 vCPUs (AMD EPYC).", "TASK Fermi surface, in the DFT code (9 atoms): 11 s on 16 vCPUs (AMD EPYC).", "HSE06 Fermi surface, in the DFT code (9 atoms): 26 s on 16 vCPUs (AMD EPYC)."]}